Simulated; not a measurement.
{"reaction": "Rh(acac) + SiH2Cl2 → Rh(SiH2Cl)(acac)Cl", "what": "Oxidative addition in the gas: the metal inserts into the Si–Cl bond of SiH2Cl2.", "abbreviations": {"acac": "acetylacetonate, C5H7O2"}, "about": "One reaction of two uncharged molecules in the gas. The first is a precursor for atomic layer or chemical vapour deposition, a fragment of one or the product of its earlier exchanges, and the other a co-reactant, etchant, by-product or radical that it may meet. Such reactions run where doses overlap, and are only analogues of those on a surface. The reaction was listed by rule, so the same pair may react faster in another way, and its molecules may never have been made. Each is taken as a monomer, though some, such as BH3 and many of Al's, dimerise. Formulas show which atoms are joined, and no multiple bonds.", "method": {"program": "PySCF 2.15.1, in Gaussian basis sets with density fitting. Elements beyond Kr have scalar-relativistic core potentials, and lighter ones no relativity.", "search": "The learned potential OrbMol-v2 searched each molecule's shapes, conformers and spins. It sought the path from random guesses with the bonds half made, and by drawing the free molecules together, and followed each saddle down on both sides. Isomers of one complex are taken to interconvert freely.", "structures": "The lowest few forms of each molecule and the lowest path's saddles were relaxed in ωB97X-D3(BJ), in def2-TZVP with def2-SVP on C and H. So were that path's intermediates, and the reactants' complex and the deepest one where the potential binds them by over 34 kJ/mol, in one whole spin. That functional also gave the harmonic vibrations (by finite differences), the dipoles, the Mayer bond orders and the Hirshfeld charges, whose free atoms are spherical, spin-restricted Hartree–Fock ones.", "energies": "Single points on those structures in def2-TZVPD, with no counterpoise correction. ωB97M-V is the main method, and each molecule has the spin that is lowest in it. Open shells are unrestricted, and so is a singlet saddle, pair's complex or molecule with a partly filled d shell, where ωB97X-D3(BJ) finds that lower. Those states were tested for stability only in that functional, from which the others start. The d⁰ molecules of Cr, Ru and Os were tested too, unless a doubt says otherwise, but are taken as open shells only where all four functionals prefer that by 8 kJ/mol or more, since exact exchange favours it. Other singlet molecules are restricted and untested. r²SCAN has no exact exchange, and usually puts barriers too low. Spin–orbit coupling is left out, but for the levels of free O, OH and halogen atoms, which are from separate first-order PBE0 runs in our DFT code.", "thermal_terms": "Ideal gases at 1 bar, of rigid rotors with unscaled harmonic vibrations, each in one conformer. The entropy of modes under about 100 cm⁻¹ is damped by Grimme's formula. All the methods share these terms.", "rates": "Transition-state theory from the free reactants over each saddle, with Eckart's tunnelling. That is in series with their meeting, as hard spheres 5 Å across, and with the products' parting, by detailed balance with such a meeting (or for a single product, with its falling apart at kT/h). They're forward rates, in the limit of high pressure, with any complex in a steady state. An error of 10 kJ/mol changes one eightfold at 300 °C. The shared entropies' error can be tenfold too, and isn't in the spread."}, "known_errors": ["Against measurements on small molecules, ωB97M-V missed three of our five marks. Its reaction enthalpies are off by 7 kJ/mol on average (8%) in 27 cases with no transition metal, which passed, and by 20 (24%) in 14 with one, which missed. Its 16 rates of abstraction are off threefold on average, which passed. Its 12 other rates are off twentyfold, and their changes between like cases by 106%, which missed. The worst are its only two of transition metals: Ti(NMe2)4 with NH3 is ten million times too slow, for no known reason, and Fe(CO)4 with H2, which changes spin, 20,000 times too fast. Its 20 activation energies are off by 7 kJ/mol (42%), which missed. In that order CCSD(T), which lacks that Ti case, is off by 6%, 16%, elevenfold, eightfold and 21%. Four more cases have no calculated rate. Nearly all the rates are of silanes and germanes, and none is of Mo, W, Ru, Rh or Ir, nor of an exchange between centres, a silylation, an addition to an oxo or a transfer of O.", "In 47 random cases with a rate, most of them small, a separate search from other random starts gave one over ten times higher in 1 (2%), by 300,000 times, and over ten times lower in 2.", "DFT refines only the potential's lowest saddle for a stage, unless that fails. "], "molecules": {"Rh(acac)": {"spin": "triplet", "other_spins_over_it_kJ_mol": {"singlet, as one determinant that mixes spins (⟨S²⟩ is 0.48 in ωB97M-V), so the pure spin's gap can be twice this": {"ωB97M-V": 2.5, "PW6B95-D3(BJ)": -4.1, "PBE0-D3(BJ)": 1.7, "r²SCAN-D4": -6.0}}, "charges_e": ["Rh +0.36"], "dipole_D": 0.15, "symmetry_number": 2}, "SiH2Cl2": {"spin": "singlet", "reacting_bonds": ["Si–Cl 2.04 Å, order 1.18"], "charges_e": ["Si +0.35"], "dipole_D": 1.23, "symmetry_number": 2}, "Rh(SiH2Cl)(acac)Cl": {"spin": "singlet", "reacting_bonds": ["Rh–Si 2.18 Å, order 1.11", "Rh–Cl 2.29 Å, order 0.87"], "charges_e": ["Rh +0.31"], "dipole_D": 6.02, "symmetry_number": 1}}, "the_parted_bond_in_the_product": "Si–Cl 2.96 Å, order 0.12", "reaction_enthalpy_at_298_K_kJ_mol": {"ωB97M-V": -139.6, "PW6B95-D3(BJ)": -156.0, "PBE0-D3(BJ)": -156.2, "r²SCAN-D4": -202.4, "range": "62.8 kJ/mol, 38% of their mean size", "signs": "agree"}, "of_which_zero_point_kJ_mol": 5.3, "reaction_entropy_at_298_K_J_mol_K": -188.2, "ωB97M-V_reaction_free_energy_at_1_bar_kJ_mol": {"100 °C": -68.6, "200 °C": -49.0, "300 °C": -29.5, "400 °C": -10.1}, "paths": [{"whole_spin": "singlet", "tries": 96, "path": "The lowest found. A lower one may exist.", "stages": [{"no_barrier": "On the potential the free reactants can fall together into an intermediate with both the old and the new bonds with no barrier. ωB97X-D3(BJ) single points at 21 places on that approach, from +3 to -222 kJ/mol over those molecules in their lowest spins, show none over 4 kJ/mol, though one between two of them wouldn't show, and that functional and basis tend to bind more than ωB97M-V does."}, {"saddle_between": "an intermediate with both the old and the new bonds and the product, by descents on the potential, whose saddle is like this one", "imaginary_mode_cm-1": "121i", "enthalpy_over_the_free_reactants_at_298_K_kJ_mol": {"ωB97M-V": -135.5, "PW6B95-D3(BJ)": -154.6, "PBE0-D3(BJ)": -153.3, "r²SCAN-D4": -195.6, "range": "60.1 kJ/mol, 38% of their mean size", "signs": "agree"}, "of_which_zero_point_kJ_mol": 4.6, "entropy_at_298_K_J_mol_K": -201.1, "parting": ["Si–Cl 2.52 Å, order 0.45"], "forming": ["Rh–Si 2.20 Å, order 0.99", "Rh–Cl 2.32 Å, order 0.69"], "other_bonds_between_the_two": ["Rh–Cl 2.47 Å, order 0.43"], "charge_on_the_first_reactants_atoms_e": 0.12, "structure_Å": "Rh 0.00 0.00 0.00; C -0.95 3.65 -1.95; H 0.05 3.82 -2.37; H -1.37 4.60 -1.60; H -1.58 3.23 -2.75; C -0.84 2.63 -0.84; O -0.35 1.51 -1.21; C -1.27 2.96 0.45; H -1.67 3.97 0.60; C -1.29 2.09 1.56; C -1.85 2.57 2.88; H -2.19 3.61 2.84; H -1.07 2.46 3.65; H -2.69 1.92 3.16; O -0.87 0.89 1.56; Cl 1.09 -1.07 -1.75; Si 2.13 -0.37 0.43; H 3.30 -1.09 -0.07; H 2.64 0.73 1.30; Cl 0.91 -1.71 1.54"}]}, {"whole_spin": "triplet", "tries": 272, "path": "The lowest that one search found. A lower one may exist.", "another_search": "Those tries were in two searches, and the other's path is 0.7 powers of ten slower at 300 °C in ωB97M-V.", "stages": [{"saddle_between": "the reactants' complex and the product, by descents on the potential, whose saddle is like this one", "imaginary_mode_cm-1": "151i", "enthalpy_over_the_free_reactants_at_298_K_kJ_mol": {"ωB97M-V": -57.3, "PW6B95-D3(BJ)": -72.0, "PBE0-D3(BJ)": -79.4, "r²SCAN-D4": -116.8, "range": "59.5 kJ/mol, 73% of their mean size", "signs": "agree"}, "of_which_zero_point_kJ_mol": 1.8, "entropy_at_298_K_J_mol_K": -172.5, "parting": ["Si–Cl 2.43 Å, order 0.51"], "forming": ["Rh–Si 2.31 Å, order 0.83", "Rh–Cl 2.31 Å, order 0.71"], "other_bonds_between_the_two": ["Rh–Cl 3.10 Å, order 0.12"], "charge_on_the_first_reactants_atoms_e": 0.18, "spin_on_them": 1.91, "structure_Å": "Rh 0.00 0.00 0.00; C 2.31 1.04 -3.58; H 3.31 1.05 -3.12; H 2.37 0.57 -4.57; H 1.98 2.08 -3.68; C 1.36 0.32 -2.65; O 1.33 0.77 -1.46; C 0.59 -0.75 -3.17; H 0.75 -1.00 -4.21; C -0.38 -1.52 -2.50; C -1.09 -2.61 -3.25; H -2.17 -2.39 -3.26; H -0.74 -2.72 -4.28; H -0.97 -3.56 -2.71; O -0.75 -1.39 -1.28; Cl 0.60 1.06 1.96; Si -1.18 1.91 0.53; H -0.53 3.23 0.51; H -2.23 1.73 1.55; Cl -2.15 1.80 -1.31"}]}], "rates": {"whole_spin": "singlet", "°C": [100, 200, 300, 400], "log10_rate_constant_cm3_per_molecule_and_s": {"ωB97M-V": [-9.6, -9.5, -9.5, -9.4], "PW6B95-D3(BJ)": [-9.6, -9.5, -9.5, -9.4], "PBE0-D3(BJ)": [-9.6, -9.5, -9.5, -9.4], "r²SCAN-D4": [-9.6, -9.5, -9.5, -9.4], "range": [0.0, 0.0, 0.0, 0.0]}, "ωB97M-V_log10_chance_per_collision": [0.0, 0.0, 0.0, 0.0], "ωB97M-V_limited_at_300_°C_by": "the reactants' meeting, so this is only a ceiling, and the need to line up can make the real rate far lower", "ωB97M-V_tunnelling_factor_at_the_highest_saddle": [1.0, 1.0, 1.0, 1.0]}, "doubts": ["A single product has to lose its energy in collisions, so at a reactor's low pressure the rate can be far lower, or the product may fall apart in another way.", "Some of these results are doubtful; see the notes after them."], "notes_on_the_results": {"doubts": ["Rh(acac) is lower as a singlet in PW6B95-D3(BJ) (4 kJ/mol) and r²SCAN-D4 (6 kJ/mol), but every method's values are for the triplet.", "The rate is the singlet path's, which the reactants in their lowest spins can reach only by a change of spin. That crossing wasn't calculated, and can make it far slower.", "Its highest saddle lies below the free reactants in electronic energy, where transition-state theory overstates the rate.", "In the product an atom bridges the metal and a Si (Si–Cl 2.11 Å, order 0.93), which its formula doesn't show."]}, "run_times": ["search over shapes, conformers and spins, with the learned potential OrbMol-v2, 3 runs (5 to 20 atoms): 13 to 96 s each on 4 vCPUs (Intel Xeon).", "ωB97X-D3(BJ) relaxations and vibrations, and single points in four functionals, in PySCF (15 atoms): 2,084 s on 8 vCPUs (AMD EPYC).", "ωB97X-D3(BJ) relaxations and vibrations, and single points in four functionals, in PySCF (5 atoms): 66 s on 4 vCPUs (AMD EPYC).", "ωB97X-D3(BJ) relaxations and vibrations, and single points in four functionals, in PySCF (20 atoms): 4,351 s on 16 vCPUs (AMD EPYC).", "search for a reaction's path, with the learned potential OrbMol-v2, 3 runs (20 atoms): 473 to 1,288 s each on 16 vCPUs (AMD EPYC).", "ωB97X-D3(BJ) single points along a path, in PySCF, 2 runs (20 atoms): 1,491 to 4,884 s each on 16 vCPUs (AMD EPYC).", "ωB97X-D3(BJ) saddle search and vibrations, and single points in four functionals, in PySCF, 3 runs (20 atoms): 1,432 to 4,373 s each on 16 vCPUs (AMD EPYC).", "ωB97X-D3(BJ) relaxation of a complex, its vibrations, and single points in four functionals, in PySCF, 3 runs (20 atoms): 3,287 to 3,661 s each on 16 vCPUs (AMD EPYC)."]}